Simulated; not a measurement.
{"formula": "RaBiO(BO3)", "space_group": "Pnma", "property": "orbital make-up of the electronic states", "method": {"name": "r²SCAN, with Löwdin's projections of the states", "program": "our DFT code", "known_error": "In our tests on 61 crystals, our DFT code and VASP agreed within 0.05 eV on a centre and 1 point on a share nine times in ten, but another choice of orbitals often changes a share by 10 to 60% of itself, and typically moves a centre by 0.1 eV, or by 0.3 for an early metal's d and 0.7 for a metal's p."}, "notes": ["Our DFT code projects the states on free atoms' orbitals, made orthogonal by Löwdin's method, and our own script averages over energy, so counts and shares are approximate.", "A shell's centre is the mean energy of the middle 80% of its filled states, over all its element's atoms, and its marks are the means around their 10% and 90% points. Its count includes its share of the bonds, so a formally empty shell has one too.", "What a shell has below the lowest energy that is counted, as in the 2s bands of N, O and F, is left out, so its count can be short.", "Energies are from the valence-band top, and states are counted down to −12 eV, or −17 for Bi 6s. A shell may have gaps between its marks, so its centre is a mean and needn't be a level. Weight in a distant band can pull a mark far out, and the centre too.", "The shares of the highest filled and the lowest empty state are means over any states that are degenerate with them. Those within 0.3 eV can differ, since a flatter band nearby can outweigh that state.", "The rest of the states lies in shells that aren't named, such as most elements' outer s, or in no orbital, as between the atoms. Most metals' empty p shells aren't projected on, so their neighbours' counts and shares take in part of that weight.", "The empty d shell of Ra is projected on for the shares, and not for the counts.", "The d shell of Ra is wide enough to take in part of the neighbours' states, so its weight in the filled states can be too high.", "These states are calculated without spin–orbit coupling, which would split Bi 6p.", "The remaining notes are on the crystal's structure and ground state.", "Nearly all the compounds of Ra from which the hull is built are copies of like elements' compounds, so a missing competing phase is likelier than usual.", "With spin–orbit coupling a gap in r²SCAN is usually too narrow, so it needn't be nearer the real one than the gap without."], "values": {"filled_shells": {"Bi 6s": {"electrons_per_atom": 1.7, "centre_eV": -8.01, "lower_mark_eV": -10.5, "upper_mark_eV": -1.6}, "Bi 6p": {"electrons_per_atom": 1.5, "centre_eV": -2.47, "lower_mark_eV": -5.6, "upper_mark_eV": -0.6}, "B 2p": {"electrons_per_atom": 1.0, "centre_eV": -4.06, "lower_mark_eV": -5.8, "upper_mark_eV": -3.2}, "O 2p": {"electrons_per_atom": 5.0, "centre_eV": -2.09, "lower_mark_eV": -5.4, "upper_mark_eV": -0.3}}, "shares_within_0.3_eV_of_the_valence_band_top_percent": {"O 2p": 87, "Bi 6p": 4, "Bi 6s": 4, "Ra 6d": 2, "the rest": 4}, "shares_within_0.3_eV_of_the_conduction_band_bottom_percent": {"Bi 6p": 54, "O 2p": 14, "Ra 6d": 13, "B 2p": 2, "Bi 6s": 1, "the rest": 17}, "shares_of_the_highest_filled_state_percent": {"O 2p": 92, "Bi 6p": 2, "Bi 6s": 2, "Ra 6d": 1, "the rest": 4}, "shares_of_the_lowest_empty_state_percent": {"Bi 6p": 54, "Ra 6d": 15, "O 2p": 11, "B 2p": 2, "Bi 6s": 1, "the rest": 17}}, "structure": {"cell": {"a": 8.878, "b": 5.174, "c": 10.032}, "sites": [["Ra", "4c", 0.0075, 0.25, 0.185], ["Bi", "4c", 0.192, 0.25, 0.557], ["B", "4c", 0.2999, 0.25, 0.9453], ["O", "4c", 0.3118, 0.25, 0.083], ["O", "4c", 0.416, 0.25, 0.582], ["O", "8d", 0.2057, 0.5155, 0.3809]], "relaxed_in": "r²SCAN", "starting_structure": "a guess, made by putting other elements into another crystal's structure, with its cell estimated from like compounds, by learned potentials and a fit to DFT's volumes"}, "ground_state": {"method": "r²SCAN", "program": "our DFT code", "energy_above_hull_meV_per_atom": 0, "magnetic_order": "none"}, "notes_on_the_results": {"notes": ["The remaining notes are on the crystal's structure and ground state.", "Without spin–orbit coupling, a wide gap in r²SCAN of an oxide of Bi is typically within about 10% of the measured edge of absorption."]}, "run_times": {"this_property": ["Our DFT code, r²SCAN single point with density of states, 2 runs (28 atoms, 45 k-points, 462-point k-mesh for the density of states): 85 to 96 s each on 16 vCPUs (Intel Xeon).", "Of these, the runs added for the analysis of the shells (methods run: r²SCAN) used 23 vCPU-minutes.", "Of these, the runs added for the analysis of the band edges (methods run: r²SCAN) used 26 vCPU-minutes.", "A calculation may also rest on runs that weren't added for it."]}}